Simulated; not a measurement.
{"formula": "Ra3SeS2", "space_group": "P-3m1", "property": "orbital make-up of the electronic states", "method": {"name": "r²SCAN+rVV10, with Löwdin's projections of the states", "program": "our DFT code", "known_error": "In our tests on 61 crystals, our DFT code and VASP agreed within 0.05 eV on a centre and 1 point on a share nine times in ten, but another choice of orbitals often changes a share by 10 to 60% of itself, and typically moves a centre by 0.1 eV, or by 0.3 for an early metal's d and 0.7 for a metal's p."}, "notes": ["Our DFT code projects the states on free atoms' orbitals, made orthogonal by Löwdin's method, and our own script averages over energy, so counts and shares are approximate.", "A shell's centre is the mean energy of the middle 80% of its filled states, over all its element's atoms, and its marks are the means around their 10% and 90% points. Its count includes its share of the bonds, so a formally empty shell has one too.", "Energies are from the valence-band top, and states are counted down to −17 eV. A shell may have gaps between its marks, so its centre is a mean and needn't be a level. Weight in a distant band can pull a mark far out, and the centre too.", "The shares of the highest filled and the lowest empty state are means over any states that are degenerate with them. Those within 0.3 eV can differ, since a flatter band nearby can outweigh that state.", "The rest of the states lies in shells that aren't named, such as most elements' outer s, or in no orbital, as between the atoms. Most metals' empty p shells aren't projected on, so their neighbours' counts and shares take in part of that weight.", "The empty d shell of Ra is projected on for the shares, and not for the counts.", "The d shell of Ra is wide enough to take in part of the neighbours' states, so its weight in the filled states can be too high.", "These states are calculated without spin–orbit coupling, which would split Se 4p.", "The remaining notes are on the crystal's structure and ground state.", "Nearly all the compounds of Ra from which the hull is built are copies of like elements' compounds, so a missing competing phase is likelier than usual.", "The gap in r²SCAN+rVV10 is typically 20 to 30% too narrow, by our tests.", "With spin–orbit coupling a gap in r²SCAN+rVV10 is usually too narrow, so it needn't be nearer the real one than the gap without."], "values": {"filled_shells": {"Se 4p": {"electrons_per_atom": 5.5, "centre_eV": -0.52, "lower_mark_eV": -1.4, "upper_mark_eV": -0.1}, "S 3p": {"electrons_per_atom": 5.5, "centre_eV": -0.76, "lower_mark_eV": -1.5, "upper_mark_eV": -0.2}}, "shares_within_0.3_eV_of_the_valence_band_top_percent": {"Se 4p": 47, "S 3p": 39, "Ra 6d": 9, "the rest": 5}, "shares_within_0.3_eV_of_the_conduction_band_bottom_percent": {"Ra 6d": 96, "S 3p": 1, "Se 4p": 1, "the rest": 2}, "shares_of_the_highest_filled_state_percent": {"Se 4p": 55, "S 3p": 40, "Ra 6d": 2, "the rest": 4}, "shares_of_the_lowest_empty_state_percent": {"Ra 6d": 99, "the rest": 1}}, "structure": {"cell": {"a": 4.707, "c": 11.534}, "sites": [["Ra", "1a", 0, 0, 0], ["Ra", "2d", "1/3", "2/3", 0.326], ["Se", "1b", 0, 0, 0.5], ["S", "2d", "1/3", "2/3", 0.837]], "relaxed_in": "r²SCAN+rVV10", "starting_structure": "a guess, made by putting other elements into another crystal's structure, with its cell estimated from like compounds, by learned potentials and a fit to DFT's volumes"}, "ground_state": {"method": "r²SCAN+rVV10", "program": "our DFT code", "energy_above_hull_meV_per_atom": 3, "magnetic_order": "none"}, "run_times": {"this_property": ["Our DFT code, r²SCAN+rVV10 single point with density of states, 2 runs (6 atoms, 108 k-points, 980-point k-mesh for the density of states): 14 to 23 s each on 16 vCPUs (Intel Xeon).", "Of these, the runs added for the analysis of the shells (methods run: r²SCAN+rVV10) used 6.1 vCPU-minutes.", "Of these, the runs added for the analysis of the band edges (methods run: r²SCAN+rVV10) used 3.7 vCPU-minutes.", "A calculation may also rest on runs that weren't added for it."]}}